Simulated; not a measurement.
{"material": "Pmn2₁ Cu₂MgSiSe₄(110) on Cmcm InPO₄(010)", "family": "junctions of semiconductors and insulators", "design": {"substrate": "InPO4", "film": "Cu2MgSiSe4", "fit": 1}, "method": "One abrupt interface between two stoichiometric slabs in vacuum, at 0 K, with the film strained to the substrate. Indices are on the axes of each space group's standard setting. Each crystal was relaxed beforehand in r²SCAN+rVV10 in VASP. The learned potential PET-MAD ranked its faces and endings, and with D3 chose the arrangement, and but for magnetic metals and some other magnets set the film's thinning and inner displacements and each slab's far face, which DFT holds as they are. r²SCAN+rVV10 in our DFT code (PAW, 480 eV, dipole correction) relaxed up to 6 Å on each side of the interface, and the same atoms of each slab alone, for up to three pairs of endings. The values are those of the pair with the highest work of separation less the cost of its two cuts, which is the potential's less what the bare slabs gain in DFT. Band edges are those of the unstrained bulk crystals in HSE06, plus any spin–orbit shift from r²SCAN in VASP, lined up by the atoms' potentials in each slab's middle, and followed to the interface along any field there.", "check_against_measurements": {"summary": "The valence offsets were compared with published measurements on 103 pairs, whatever face was measured, and the conduction offsets on 40, many of them derived from measured gaps. They were 0.91 and 0.93 eV off (root mean square). Half of the valence offsets were within 0.38 eV, but 19 missed by over 1 eV, and the worst by 3.9 eV. Sorted afterwards, those with a face that is said to be made neutral by a partly filled plane, or with a warning of a field, did no better than predicting no change, and those with a gap of over 6 eV were about 1.2 eV off. The work and the dipole are unchecked. About a fifth of the library was added after this comparison: most of its magnets, ordered alloys and semimetals, every crystal of over 24 atoms, and those with Pr, Nd or a noble gas.", "properties": {"valence offset": {"bar": "missed, with a mean error in a change of 0.92 eV, against a bar of 0.35 and 1.76 for predicting no change", "least_change_taken_as_resolved": "0.95 eV"}, "conduction offset": {"bar": "missed, with a mean error in a change of 0.70 eV, against a bar of 0.35 and 1.42 for predicting no change", "least_change_taken_as_resolved": "0.95 eV"}}}, "warnings": ["Nothing tests how far the two crystals would react in time, or whether this interface could be grown. Other faces, endings or oxygen contents can give very different values."], "substrate": {"formula": "InPO4", "space_group": "Cmcm", "lattice_lengths_A": [5.329, 7.944, 6.783], "face": "(010)", "cells_in_the_ending": 1, "outer_planes_before_relaxing": "O₂, P at 0.8 Å, In₂O₂ at 1.8 Å, O₂ at 2.2 Å", "on_the_relaxed_bare_face": "each element's outermost atom lies at a depth of 0.0 Å for O, 1.0 Å for P and 2.1 Å for In", "hse06_gap_eV": 4.53, "r2scan_rvv10_gap_without_spin_orbit_coupling_eV": 3.34, "spin_orbit_coupling_included": true, "bare_ionisation_energy_eV": 10.1, "bare_electron_affinity_eV": 5.57}, "film": {"formula": "Cu2MgSiSe4", "space_group": "Pmn2_1", "lattice_lengths_A": [7.916, 6.763, 6.495], "face": "(110)", "cells_in_the_ending": 1, "outer_planes_before_relaxing": "MgSe, CuSe at 0.4 Å, CuSe at 1.3 Å, SiSe at 1.8 Å", "on_the_relaxed_bare_face": "each element's outermost atom lies at a depth of 0.0 Å for Se, 1.0 Å for Cu, 1.0 Å for Mg and 1.7 Å for Si", "note": "The lattice lengths are the unstrained crystal's, and the bare levels the strained film's.", "hse06_gap_eV": 2.12, "r2scan_rvv10_gap_without_spin_orbit_coupling_eV": 1.35, "spin_orbit_coupling_included": true, "bare_ionisation_energy_eV": 5.68, "bare_electron_affinity_eV": 3.56}, "fit": "1 cell of Cu₂MgSiSe₄(110) on 2 of InPO₄(010), with [001] along [001], in 72.3 Å² and 200 atoms; the film is strained by +4.4% and +2.4% in the plane and −2.8% along its normal", "values": {"valence_offset_eV": 3.03, "conduction_offset_eV": 0.62, "work_of_separation_J_per_m2": 0.61, "shortest_distance_across_A": 1.94, "interface_dipole_eV": -1.39, "alignment": "staggered (type II), with the lower conduction edge in InPO₄ and the higher valence edge in Cu₂MgSiSe₄"}, "standard_errors": {}, "definitions": {"valence_offset_eV": "The film's valence edge less the substrate's.", "conduction_offset_eV": "The film's conduction edge less the substrate's.", "work_of_separation_J_per_m2": "The energy to part the interface into two relaxed slabs, with the film still strained.", "shortest_distance_across_A": "The shortest distance between an atom of the substrate and one of the film.", "interface_dipole_eV": "How far joining raises the film's levels against the substrate's, from where a common vacuum level puts them."}, "search": ["the learned potential PET-MAD, with D3's dispersion, relaxed 32 placings, and has a work of separation of 0.64 J/m² for this one", "InPO₄ ends, before relaxing and in one cell of its face, in O₂, P at 0.8 Å, In₂O₂ at 1.8 Å, O₂ at 2.2 Å", "Cu₂MgSiSe₄ ends, before relaxing and in one cell of its face, in MgSe, CuSe at 0.4 Å, CuSe at 1.3 Å, SiSe at 1.8 Å"], "other_endings": [], "bonding": "shortest distance across 1.94 Å (Mg–O, the film's atom first); contacts within 1.17 times their covalent radii and 0.7 Å of both atoms' shortest: Mg–O 1.4 per nm² at 1.94 Å, Cu–O 1.4 per nm² at 2.04 Å, Se–In 1.4 per nm² at 2.85 Å", "structure": {"cell_A": [[0.0, 6.783, 0.0], [-10.658, 0.0, 0.0], [0.0, 0.0, 57.6]], "symbols": "O O P O O In In O O P O O O O P O O In In O O P O O O O P O O In In O O P O O O O P O O In In O O P O O O O P O O In In O O P O O O O P O O In In O O P O O O O P O O In In O O P O O O O P O O In In O O P O O O O P O O In In O O P O O O O P O O In In O O P O O Mg Se Cu Se Cu Se Si Se Se Si Se Cu Se Cu Se Mg Mg Se Cu Se Cu Se Si Se Se Si Se Cu Se Cu Se Mg Mg Se Cu Se Cu Se Si Se Se Si Se Cu Se Cu Se Mg Mg Se Cu Se Cu Se Si Se Se Si Se Cu Se Cu Se Mg Mg Se Cu Se Cu Se Si Se Se Si Se Cu Se Cu Se Mg", "substrate_atoms": 120, "positions_from_the_learned_potential_A": [[-1.93, 3.79, 6.64], [-1.94, 6.38, 6.64], [-2.44, 5.09, 7.27], [-4.02, 5.08, 7.53], [-1.63, 5.09, 8.64], [-5.6, 3.43, 8.18], [-5.6, 6.75, 8.18], [-1.52, 1.7, 8.39], [-4.13, 1.69, 8.34], [-2.83, 1.69, 9.27], [-2.78, 2.97, 10.07], [-2.78, 0.42, 10.07], [-5.29, 3.78, 10.22], [-5.29, 6.4, 10.22], [-5.32, 5.09, 10.98], [-1.27, 5.09, 11.89], [-4.06, 5.09, 11.89], [-2.66, 3.39, 12.12], [-2.66, 0.0, 12.12], [-4.06, 1.7, 12.36], [-1.27, 1.7, 12.36], [-5.33, 1.7, 13.27], [-5.33, 2.99, 14.05], [-5.33, 0.41, 14.05], [-2.66, 3.8, 14.17], [-2.66, 6.38, 14.17], [-2.66, 5.09, 14.95], [-3.94, 5.09, 15.86], [-1.39, 5.09, 15.86], [-5.33, 3.39, 16.1], [-5.33, 0.0, 16.1], [-1.39, 1.7, 16.33], [-3.94, 1.7, 16.33], [-2.66, 1.7, 17.24], [-2.66, 2.99, 18.03], [-2.66, 0.41, 18.03], [-5.33, 3.8, 18.14], [-5.33, 6.38, 18.14], [-5.33, 5.09, 18.92], [-1.27, 5.09, 19.83], [-4.06, 5.09, 19.83], [-2.66, 3.39, 20.07], [-2.66, 0.0, 20.07], [-4.06, 1.7, 20.3], [-1.27, 1.7, 20.3], [-5.33, 1.72, 21.19], [-5.28, 3.05, 21.91], [-5.37, 0.42, 21.97], [-2.65, 3.94, 22.26], [-2.57, 6.51, 22.12], [-2.65, 5.29, 22.99], [-3.95, 5.35, 23.86], [-1.36, 5.28, 23.95], [-4.88, 3.45, 23.9], [-5.69, 0.11, 23.99], [-1.39, 1.86, 24.48], [-3.92, 1.31, 24.06], [-2.86, 1.74, 25.15], [-3.39, 3.15, 25.46], [-2.74, 0.7, 26.22], [-7.26, 3.79, 6.64], [-7.26, 6.38, 6.64], [-7.77, 5.09, 7.27], [-9.35, 5.08, 7.53], [-6.96, 5.09, 8.64], [-0.27, 3.43, 8.18], [-0.28, 6.75, 8.18], [-6.84, 1.7, 8.39], [-9.46, 1.69, 8.34], [-8.16, 1.69, 9.27], [-8.11, 2.97, 10.07], [-8.11, 0.42, 10.07], [-10.62, 3.78, 10.22], [-10.62, 6.4, 10.22], [-10.65, 5.09, 10.98], [-6.6, 5.09, 11.89], [-9.39, 5.09, 11.89], [-7.99, 3.39, 12.12], [-7.99, 0.0, 12.12], [-9.39, 1.7, 12.36], [-6.6, 1.7, 12.36], [0.0, 1.7, 13.27], [0.0, 2.99, 14.05], [0.0, 0.41, 14.05], [-7.99, 3.8, 14.17], [-7.99, 6.38, 14.17], [-7.99, 5.09, 14.95], [-9.27, 5.09, 15.86], [-6.72, 5.09, 15.86], [0.0, 3.39, 16.1], [0.0, 0.0, 16.1], [-6.72, 1.7, 16.33], [-9.27, 1.7, 16.33], [-7.99, 1.7, 17.24], [-7.99, 2.99, 18.03], [-7.99, 0.41, 18.03], [0.0, 3.8, 18.14], [0.0, 6.38, 18.14], [0.0, 5.09, 18.92], [-6.6, 5.09, 19.83], [-9.39, 5.09, 19.83], [-7.99, 3.39, 20.07], [-7.99, 0.0, 20.07], [-9.39, 1.7, 20.3], [-6.6, 1.7, 20.3], [-10.66, 1.74, 21.2], [-0.03, 3.13, 21.83], [-10.65, 0.57, 22.15], [-8.06, 3.79, 22.13], [-8.0, 6.36, 22.18], [-7.97, 5.05, 22.95], [-9.27, 5.07, 23.92], [-6.65, 5.0, 23.8], [-0.14, 3.5, 23.82], [-10.46, 0.14, 24.21], [-6.6, 2.27, 24.11], [-9.22, 1.95, 24.17], [-7.83, 1.88, 24.96], [-7.99, 2.81, 26.14], [-7.52, 0.39, 25.19], [-3.78, 6.31, 50.0], [-4.18, 3.96, 50.96], [-2.22, 3.03, 50.0], [-1.61, 0.79, 50.52], [-7.7, 6.32, 49.1], [-7.69, 4.1, 49.77], [-5.62, 3.32, 49.31], [-5.78, 0.96, 49.32], [-0.73, 4.36, 48.68], [-0.87, 6.7, 48.54], [-9.44, 0.83, 48.17], [-9.23, 3.31, 48.1], [-4.82, 4.14, 47.28], [-4.72, 6.61, 47.4], [-2.41, 0.59, 46.93], [-2.35, 3.26, 46.94], [-8.54, 6.68, 45.91], [-8.58, 4.02, 45.91], [-6.31, 3.24, 45.53], [-6.08, 0.78, 45.57], [-1.61, 6.62, 44.78], [-1.51, 4.17, 44.62], [-10.04, 3.3, 44.29], [-10.17, 0.97, 44.22], [-5.27, 4.37, 43.64], [-5.38, 6.7, 43.55], [-3.26, 0.79, 43.21], [-3.18, 3.24, 43.08], [-9.32, 4.15, 42.27], [-9.14, 6.6, 42.32], [-6.87, 0.63, 41.94], [-6.87, 3.28, 41.93], [-2.38, 6.68, 40.91], [-2.42, 4.02, 40.92], [-0.15, 3.24, 40.53], [-10.58, 0.78, 40.57], [-6.11, 6.62, 39.78], [-6.0, 4.17, 39.62], [-3.88, 3.3, 39.29], [-4.01, 0.97, 39.22], [-9.77, 4.37, 38.64], [-9.88, 6.7, 38.55], [-7.75, 0.79, 38.22], [-7.67, 3.24, 38.08], [-3.16, 4.15, 37.27], [-2.98, 6.6, 37.32], [-0.7, 0.63, 36.95], [-0.7, 3.28, 36.93], [-6.87, 6.68, 35.91], [-6.91, 4.02, 35.92], [-4.64, 3.24, 35.54], [-4.42, 0.78, 35.58], [-10.61, 6.62, 34.78], [-10.5, 4.17, 34.63], [-8.37, 3.3, 34.3], [-8.51, 0.97, 34.22], [-3.61, 4.37, 33.65], [-3.72, 6.7, 33.56], [-1.59, 0.79, 33.22], [-1.51, 3.24, 33.08], [-7.66, 4.15, 32.28], [-7.47, 6.6, 32.33], [-5.22, 0.64, 31.96], [-5.17, 3.31, 31.83], [-0.68, 6.65, 30.92], [-0.71, 4.02, 30.97], [-9.13, 3.23, 30.52], [-8.92, 0.79, 30.53], [-4.58, 6.72, 29.73], [-4.2, 4.25, 29.55], [-2.09, 3.3, 29.25], [-2.4, 1.0, 29.41], [-7.86, 4.43, 28.84], [-8.16, 6.68, 28.52], [-6.08, 0.72, 28.05], [-5.95, 2.95, 28.65], [-1.16, 4.12, 27.36], [-1.56, 6.51, 27.54], [-9.98, 0.43, 27.07], [-9.43, 3.02, 27.43]], "relaxed_positions_A": [[-1.93, 3.79, 6.64], [-1.94, 6.38, 6.64], [-2.44, 5.09, 7.27], [-4.02, 5.08, 7.53], [-1.63, 5.09, 8.64], [-5.6, 3.43, 8.18], [-5.6, 6.75, 8.18], [-1.52, 1.7, 8.39], [-4.13, 1.69, 8.34], [-2.83, 1.69, 9.27], [-2.78, 2.97, 10.07], [-2.78, 0.42, 10.07], [-5.29, 3.78, 10.22], [-5.29, 6.4, 10.22], [-5.32, 5.09, 10.98], [-1.27, 5.09, 11.89], [-4.06, 5.09, 11.89], [-2.66, 3.39, 12.12], [-2.66, 0.0, 12.12], [-4.06, 1.7, 12.36], [-1.27, 1.7, 12.36], [-5.33, 1.7, 13.27], [-5.33, 2.99, 14.05], [-5.33, 0.41, 14.05], [-2.66, 3.8, 14.17], [-2.66, 6.38, 14.17], [-2.66, 5.09, 14.95], [-3.94, 5.09, 15.86], [-1.39, 5.09, 15.86], [-5.33, 3.39, 16.1], [-5.33, 0.0, 16.1], [-1.39, 1.7, 16.33], [-3.94, 1.7, 16.33], [-2.66, 1.7, 17.24], [-2.66, 2.99, 18.03], [-2.66, 0.41, 18.03], [-5.33, 3.8, 18.14], [-5.33, 6.38, 18.14], [-5.33, 5.09, 18.92], [-1.27, 5.09, 19.83], [-4.06, 5.09, 19.83], [-2.66, 3.39, 20.07], [-2.66, 0.0, 20.07], [-4.06, 1.7, 20.3], [-1.27, 1.7, 20.3], [-5.33, 1.72, 21.2], [-5.28, 3.05, 21.91], [-5.37, 0.42, 21.97], [-2.67, 3.94, 22.21], [-2.58, 6.5, 22.1], [-2.65, 5.27, 22.96], [-3.95, 5.33, 23.83], [-1.37, 5.27, 23.9], [-4.9, 3.44, 23.91], [-5.67, 0.1, 24.0], [-1.42, 1.83, 24.44], [-3.94, 1.31, 24.02], [-2.88, 1.71, 25.12], [-3.41, 3.13, 25.45], [-2.78, 0.66, 26.17], [-7.26, 3.79, 6.64], [-7.26, 6.38, 6.64], [-7.77, 5.09, 7.27], [-9.35, 5.08, 7.53], [-6.96, 5.09, 8.64], [-0.27, 3.43, 8.18], [-0.28, 6.75, 8.18], [-6.84, 1.7, 8.39], [-9.46, 1.69, 8.34], [-8.16, 1.69, 9.27], [-8.11, 2.97, 10.07], [-8.11, 0.42, 10.07], [-10.62, 3.78, 10.22], [-10.62, 6.4, 10.22], [-10.65, 5.09, 10.98], [-6.6, 5.09, 11.89], [-9.39, 5.09, 11.89], [-7.99, 3.39, 12.12], [-7.99, 0.0, 12.12], [-9.39, 1.7, 12.36], [-6.6, 1.7, 12.36], [0.0, 1.7, 13.27], [0.0, 2.99, 14.05], [0.0, 0.41, 14.05], [-7.99, 3.8, 14.17], [-7.99, 6.38, 14.17], [-7.99, 5.09, 14.95], [-9.27, 5.09, 15.86], [-6.72, 5.09, 15.86], [0.0, 3.39, 16.1], [0.0, 0.0, 16.1], [-6.72, 1.7, 16.33], [-9.27, 1.7, 16.33], [-7.99, 1.7, 17.24], [-7.99, 2.99, 18.03], [-7.99, 0.41, 18.03], [0.0, 3.8, 18.14], [0.0, 6.38, 18.14], [0.0, 5.09, 18.92], [-6.6, 5.09, 19.83], [-9.39, 5.09, 19.83], [-7.99, 3.39, 20.07], [-7.99, 0.0, 20.07], [-9.39, 1.7, 20.3], [-6.6, 1.7, 20.3], [-10.66, 1.73, 21.22], [-0.04, 3.1, 21.89], [-10.64, 0.53, 22.14], [-8.06, 3.79, 22.1], [-7.99, 6.36, 22.16], [-7.98, 5.05, 22.93], [-9.26, 5.07, 23.89], [-6.66, 5.0, 23.78], [-0.14, 3.48, 23.9], [-10.48, 0.14, 24.23], [-6.61, 2.25, 24.07], [-9.21, 1.94, 24.13], [-7.84, 1.87, 24.93], [-8.0, 2.81, 26.09], [-7.53, 0.37, 25.16], [-3.75, 6.31, 49.94], [-4.15, 3.96, 50.9], [-2.2, 3.03, 49.94], [-1.59, 0.78, 50.46], [-7.67, 6.32, 49.04], [-7.67, 4.09, 49.7], [-5.59, 3.31, 49.25], [-5.76, 0.96, 49.26], [-0.71, 4.36, 48.62], [-0.85, 6.7, 48.48], [-9.42, 0.83, 48.11], [-9.2, 3.3, 48.04], [-4.8, 4.14, 47.22], [-4.7, 6.61, 47.34], [-2.38, 0.59, 46.87], [-2.33, 3.26, 46.88], [-8.51, 6.68, 45.85], [-8.55, 4.02, 45.85], [-6.28, 3.24, 45.47], [-6.06, 0.77, 45.51], [-1.59, 6.62, 44.71], [-1.48, 4.17, 44.56], [-10.01, 3.3, 44.23], [-10.14, 0.97, 44.15], [-5.25, 4.37, 43.58], [-5.36, 6.7, 43.49], [-3.23, 0.79, 43.15], [-3.15, 3.23, 43.02], [-9.3, 4.15, 42.21], [-9.11, 6.6, 42.26], [-6.84, 0.63, 41.88], [-6.84, 3.28, 41.87], [-2.35, 6.68, 40.85], [-2.39, 4.02, 40.86], [-0.12, 3.24, 40.47], [-10.55, 0.77, 40.51], [-6.08, 6.62, 39.72], [-5.98, 4.17, 39.56], [-3.85, 3.3, 39.23], [-3.98, 0.97, 39.16], [-9.74, 4.37, 38.58], [-9.85, 6.7, 38.49], [-7.73, 0.79, 38.16], [-7.65, 3.23, 38.02], [-3.14, 4.15, 37.21], [-2.95, 6.6, 37.26], [-0.68, 0.63, 36.88], [-0.68, 3.28, 36.87], [-6.85, 6.68, 35.85], [-6.89, 4.02, 35.86], [-4.62, 3.24, 35.48], [-4.39, 0.77, 35.52], [-10.58, 6.62, 34.72], [-10.47, 4.17, 34.57], [-8.35, 3.3, 34.23], [-8.48, 0.97, 34.16], [-3.58, 4.37, 33.58], [-3.69, 6.7, 33.5], [-1.56, 0.79, 33.16], [-1.49, 3.23, 33.02], [-7.63, 4.15, 32.22], [-7.45, 6.6, 32.27], [-5.19, 0.64, 31.89], [-5.13, 3.31, 31.78], [-0.65, 6.64, 30.87], [-0.68, 4.0, 30.88], [-9.08, 3.22, 30.46], [-8.88, 0.79, 30.45], [-4.55, 6.71, 29.68], [-4.16, 4.25, 29.48], [-2.06, 3.27, 29.17], [-2.38, 0.99, 29.35], [-7.8, 4.42, 28.79], [-8.11, 6.66, 28.45], [-6.03, 0.71, 27.96], [-5.88, 2.94, 28.57], [-1.11, 4.1, 27.25], [-1.58, 6.47, 27.51], [-10.0, 0.4, 27.03], [-9.4, 2.99, 27.43]], "largest_force_eV_per_A": 0.026}, "notes_on_the_results": {"warnings": ["In the slab of Cu₂MgSiSe₄, the elements' potentials have shifted from the bulk's by amounts that differ by 0.27 eV, and their mean places its edges."]}, "run_times": ["structure search with the learned potential PET-MAD and D3 (200 atoms): 724 s on 16 vCPUs (Intel Xeon).", "r²SCAN+rVV10 potentials and edges of a bulk crystal in our DFT code, 2 runs (12 to 16 atoms): 8 to 14 s each on 16 vCPUs (AMD EPYC).", "HSE06 band edges of a bulk crystal in our DFT code, 2 runs (12 to 16 atoms): 12 to 18 s each on 16 vCPUs (AMD EPYC, Intel Xeon).", "r²SCAN+rVV10 relaxation of a slab in our DFT code, 3 runs (80 to 200 atoms): 114 to 874 s each on 16 vCPUs (AMD EPYC, Intel Xeon).", "r²SCAN+rVV10 single point of a slab in our DFT code, 3 runs (80 to 200 atoms): 63 to 292 s each on 16 vCPUs (AMD EPYC, Intel Xeon)."]}